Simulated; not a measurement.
{"material": "P-4m2 Si₃Ge(210) [diamond structure (310)] on Pnma GeS(100)", "family": "junctions of semiconductors and insulators", "design": {"substrate": "GeS", "film": "Si3Ge", "fit": 1}, "method": "One abrupt interface between two stoichiometric slabs in vacuum, at 0 K, with the film strained to the substrate. Indices are on the axes of each space group's standard setting. Each crystal was relaxed beforehand in r²SCAN+rVV10 in VASP. The learned potential PET-MAD ranked its faces and endings, and with D3 chose the arrangement, and but for magnetic metals and some other magnets set the film's thinning and inner displacements and each slab's far face, which DFT holds as they are. r²SCAN+rVV10 in our DFT code (PAW, 480 eV, dipole correction) relaxed up to 6 Å on each side of the interface, and the same atoms of each slab alone, for up to three pairs of endings. The values are those of the pair with the highest work of separation less the cost of its two cuts, which is the potential's less what the bare slabs gain in DFT. Band edges are those of the unstrained bulk crystals in HSE06, plus any spin–orbit shift from r²SCAN in VASP, lined up by the atoms' potentials in each slab's middle, and followed to the interface along any field there.", "check_against_measurements": {"summary": "The valence offsets were compared with published measurements on 103 pairs, whatever face was measured, and the conduction offsets on 40, many of them derived from measured gaps. They were 0.91 and 0.93 eV off (root mean square). Half of the valence offsets were within 0.38 eV, but 19 missed by over 1 eV, and the worst by 3.9 eV. Sorted afterwards, those with a face that is said to be made neutral by a partly filled plane, or with a warning of a field, did no better than predicting no change, and those with a gap of over 6 eV were about 1.2 eV off. The work and the dipole are unchecked. About a fifth of the library was added after this comparison: most of its magnets, ordered alloys and semimetals, every crystal of over 24 atoms, and those with Pr, Nd or a noble gas.", "properties": {"valence offset": {"bar": "missed, with a mean error in a change of 0.92 eV, against a bar of 0.35 and 1.76 for predicting no change", "least_change_taken_as_resolved": "0.95 eV"}, "conduction offset": {"bar": "missed, with a mean error in a change of 0.70 eV, against a bar of 0.35 and 1.42 for predicting no change", "least_change_taken_as_resolved": "0.95 eV"}}}, "warnings": ["Under this face, Si₃Ge's ordered cell has planes with unlike shares of Si and Ge, where a random alloy's are alike. So its bare levels and the values belong to this ordering and ending, and needn't be the alloy's.", "Si₃Ge is a small ordered cell, which stands for a crystal whose mixed atoms are usually disordered. Its gap and band edges may differ from a random one's by a few tenths of an eV.", "Nothing tests how far the two crystals would react in time, or whether this interface could be grown. Other faces, endings or oxygen contents can give very different values."], "caution": "Some of these results are doubtful; see the notes after them.", "substrate": {"formula": "GeS", "space_group": "Pnma", "lattice_lengths_A": [10.519, 3.602, 4.409], "face": "(100)", "cells_in_the_ending": 1, "outer_planes_before_relaxing": "GeS, GeS at 2.5 Å", "on_the_relaxed_bare_face": "each element's outermost atom lies at a depth of 0.0 Å for Ge and 0.3 Å for S", "hse06_gap_eV": 1.69, "r2scan_rvv10_gap_without_spin_orbit_coupling_eV": 1.3, "spin_orbit_coupling_included": true, "bare_ionisation_energy_eV": 5.16, "bare_electron_affinity_eV": 3.47}, "film": {"formula": "Si3Ge", "space_group": "P-4m2", "lattice_lengths_A": [3.868, 3.868, 5.496], "face": "(210)", "cells_in_the_ending": 1, "outer_planes_before_relaxing": "Si, SiGe at 0.9 Å, Si₂ at 1.7 Å, SiGe at 2.6 Å (the cut goes through a plane of Si₂, and leaves it partly filled, with Si)", "on_the_relaxed_bare_face": "each element's outermost atom lies at a depth of 0.0 Å for Si and 1.1 Å for Ge", "note": "The lattice lengths are the unstrained crystal's, and the bare levels the strained film's.", "hse06_gap_eV": 0.82, "r2scan_rvv10_gap_without_spin_orbit_coupling_eV": 0.47, "spin_orbit_coupling_included": true, "bare_ionisation_energy_eV": 5.13, "bare_electron_affinity_eV": 4.3}, "fit": "2 cells of Si₃Ge(210) on 6 of GeS(100), with [1-20] along [001], in 95.3 Å² and 236 atoms; the film is strained by +2.0% and −1.7% in the plane and +0.1% along its normal", "values": {"valence_offset_eV": 0.48, "conduction_offset_eV": -0.38, "work_of_separation_J_per_m2": 0.71, "shortest_distance_across_A": 2.18, "interface_dipole_eV": 0.45, "alignment": "straddling (type I), with the lower conduction edge in Si₃Ge and the higher valence edge in Si₃Ge"}, "standard_errors": {}, "definitions": {"valence_offset_eV": "The film's valence edge less the substrate's.", "conduction_offset_eV": "The film's conduction edge less the substrate's.", "work_of_separation_J_per_m2": "The energy to part the interface into two relaxed slabs, with the film still strained.", "shortest_distance_across_A": "The shortest distance between an atom of the substrate and one of the film.", "interface_dipole_eV": "How far joining raises the film's levels against the substrate's, from where a common vacuum level puts them."}, "search": ["the learned potential PET-MAD, with D3's dispersion, relaxed 32 placings, and has a work of separation of 0.73 J/m² for this one", "GeS ends, before relaxing and in one cell of its face, in GeS, GeS at 2.5 Å", "Si₃Ge ends, before relaxing and in one cell of its face, in Si, SiGe at 0.9 Å, Si₂ at 1.7 Å, SiGe at 2.6 Å (the cut goes through a plane of Si₂, and leaves it partly filled, with Si)", "Si₃Ge's indices are on its ordered cell's axes, and its (210) is the (310) face of its parent diamond structure", "the far face of Si₃Ge, away from the interface, is capped with hydrogen, which the count of atoms includes"], "other_endings": [], "bonding": "shortest distance across 2.18 Å (Si–S, the film's atom first); contacts within 1.17 times their covalent radii and 0.7 Å of both atoms' shortest: Si–S 2.1 per nm² at 2.18–2.24 Å, Si–Ge 4.2 per nm² at 2.50–2.59 Å, Ge–Ge 2.1 per nm² at 2.54–2.66 Å", "structure": {"cell_A": [[0.0, 8.819, 0.0], [-10.806, 0.0, 0.0], [0.0, 0.0, 64.0]], "symbols": "Ge S S Ge Ge S S Ge Ge S S Ge Ge S S Ge Ge S S Ge Ge S S Ge Ge S S Ge Ge S S Ge Ge S S Ge Ge S S Ge Ge S S Ge Ge S S Ge Ge S S Ge Ge S S Ge Ge S S Ge Ge S S Ge Ge S S Ge Ge S S Ge Ge S S Ge Ge S S Ge Ge S S Ge Ge S S Ge Ge S S Ge Ge S S Ge Ge S S Ge Ge S S Ge Ge S S Ge Ge S S Ge Ge S S Ge Ge S S Ge Si Ge Si Si Si Ge Si Si Si Ge Si Si Si Ge Si Si Si Ge Si Si Si Ge Si Si Si Ge Si Si Si Ge Si Si Si Ge Si Si Si Ge Si Si Si Ge Si Si Si Ge Si Si Si Ge Si Si H H H H H H Si Ge Si Si Si Ge Si Si Si Ge Si Si Si Ge Si Si Si Ge Si Si Si Ge Si Si Si Ge Si Si Si Ge Si Si Si Ge Si Si Si Ge Si Si Si Ge Si Si Si Ge Si Si Si Ge Si Si H H H H H H", "substrate_atoms": 120, "positions_from_the_learned_potential_A": [[-4.5, 2.65, 7.41], [-6.3, 4.25, 7.72], [-4.5, 2.06, 9.75], [-6.3, 0.46, 10.05], [-4.5, 3.83, 12.77], [-6.3, 2.24, 13.07], [-4.5, 0.03, 15.14], [-6.3, 1.63, 15.43], [-4.5, 2.78, 18.03], [-6.3, 4.38, 18.33], [-4.5, 2.17, 20.4], [-6.3, 0.58, 20.69], [-4.5, 3.83, 23.29], [-6.3, 2.24, 23.59], [-4.5, 0.03, 25.66], [-6.3, 1.63, 25.95], [-4.41, 3.03, 28.27], [-6.25, 4.46, 28.85], [-4.36, 2.25, 31.5], [-6.35, 0.3, 31.72], [-4.5, 7.06, 7.41], [-6.3, 8.66, 7.72], [-4.5, 6.47, 9.75], [-6.3, 4.87, 10.05], [-4.5, 8.24, 12.77], [-6.3, 6.64, 13.07], [-4.5, 4.44, 15.14], [-6.3, 6.03, 15.43], [-4.5, 7.19, 18.03], [-6.3, 8.79, 18.33], [-4.5, 6.58, 20.4], [-6.3, 4.99, 20.69], [-4.5, 8.24, 23.29], [-6.3, 6.64, 23.59], [-4.5, 4.44, 25.66], [-6.3, 6.03, 25.95], [-4.52, 7.3, 28.59], [-6.28, 0.03, 28.73], [-4.51, 6.71, 31.16], [-6.26, 5.14, 31.57], [-0.9, 2.65, 7.41], [-2.7, 4.25, 7.72], [-0.9, 2.06, 9.75], [-2.7, 0.46, 10.05], [-0.9, 3.83, 12.77], [-2.7, 2.24, 13.07], [-0.9, 0.03, 15.14], [-2.7, 1.63, 15.43], [-0.9, 2.78, 18.03], [-2.7, 4.38, 18.33], [-0.9, 2.17, 20.4], [-2.7, 0.58, 20.69], [-0.9, 3.83, 23.29], [-2.7, 2.24, 23.59], [-0.9, 0.03, 25.66], [-2.7, 1.63, 25.95], [-0.92, 2.89, 28.65], [-2.7, 4.4, 28.95], [-0.89, 2.24, 31.0], [-2.6, 0.61, 31.34], [-0.9, 7.06, 7.41], [-2.7, 8.66, 7.72], [-0.9, 6.47, 9.75], [-2.7, 4.87, 10.05], [-0.9, 8.24, 12.77], [-2.7, 6.64, 13.07], [-0.9, 4.44, 15.14], [-2.7, 6.03, 15.43], [-0.9, 7.19, 18.03], [-2.7, 8.79, 18.33], [-0.9, 6.58, 20.4], [-2.7, 4.99, 20.69], [-0.9, 8.24, 23.29], [-2.7, 6.64, 23.59], [-0.9, 4.44, 25.66], [-2.7, 6.03, 25.95], [-0.92, 7.36, 28.53], [-2.74, 0.14, 28.93], [-0.9, 6.84, 31.09], [-2.68, 5.79, 32.38], [-8.11, 2.65, 7.41], [-9.9, 4.25, 7.72], [-8.1, 2.06, 9.75], [-9.9, 0.46, 10.05], [-8.1, 3.83, 12.77], [-9.91, 2.24, 13.07], [-8.1, 0.03, 15.14], [-9.91, 1.63, 15.43], [-8.1, 2.78, 18.03], [-9.91, 4.38, 18.33], [-8.1, 2.17, 20.4], [-9.91, 0.58, 20.69], [-8.1, 3.83, 23.29], [-9.91, 2.24, 23.59], [-8.1, 0.03, 25.66], [-9.91, 1.63, 25.95], [-8.03, 3.0, 28.58], [-9.87, 4.5, 29.11], [-8.19, 2.08, 31.47], [-10.08, 0.49, 31.37], [-8.11, 7.06, 7.41], [-9.9, 8.66, 7.72], [-8.1, 6.47, 9.75], [-9.9, 4.87, 10.05], [-8.1, 8.24, 12.77], [-9.91, 6.64, 13.07], [-8.1, 4.44, 15.14], [-9.91, 6.03, 15.43], [-8.1, 7.19, 18.03], [-9.91, 8.79, 18.33], [-8.1, 6.58, 20.4], [-9.91, 4.99, 20.69], [-8.1, 8.24, 23.29], [-9.91, 6.64, 23.59], [-8.1, 4.44, 25.66], [-9.91, 6.03, 25.95], [-8.04, 7.3, 28.56], [-9.89, 0.02, 28.79], [-8.04, 6.96, 31.13], [-9.89, 5.47, 31.33], [-2.19, 0.1, 55.53], [-10.15, 2.93, 54.67], [-0.62, 7.43, 54.63], [-1.9, 5.72, 53.7], [-3.28, 1.27, 53.8], [-10.05, 8.35, 52.91], [-0.63, 3.91, 52.93], [-1.95, 2.16, 52.06], [-3.28, 6.59, 52.03], [-10.05, 4.81, 51.19], [-0.64, 0.4, 51.19], [-1.95, 7.47, 50.31], [-3.27, 3.05, 50.33], [-10.06, 1.29, 49.46], [-0.65, 5.7, 49.46], [-1.95, 3.94, 48.59], [-3.27, 8.35, 48.59], [-10.06, 6.58, 47.72], [-0.65, 2.17, 47.73], [-1.95, 0.41, 46.86], [-3.27, 4.82, 46.86], [-10.06, 3.05, 45.99], [-0.65, 7.47, 45.99], [-1.95, 5.7, 45.13], [-3.27, 1.29, 45.13], [-10.06, 8.35, 44.26], [-0.65, 3.94, 44.26], [-1.95, 2.17, 43.4], [-3.27, 6.58, 43.39], [-10.06, 4.82, 42.53], [-0.65, 0.41, 42.53], [-1.95, 7.47, 41.66], [-3.27, 3.05, 41.66], [-10.06, 1.29, 40.8], [-0.65, 5.7, 40.8], [-1.95, 3.94, 39.93], [-3.27, 8.35, 39.93], [-10.06, 6.58, 39.06], [-0.65, 2.17, 39.07], [-1.98, 0.43, 38.14], [-3.26, 4.82, 38.18], [-10.11, 3.12, 37.32], [-0.66, 7.49, 37.29], [-1.97, 5.75, 36.41], [-3.24, 1.33, 36.31], [-10.06, 8.4, 35.58], [-0.57, 4.11, 35.47], [-1.89, 2.35, 34.57], [-3.38, 6.47, 34.66], [-9.68, 4.89, 33.8], [-0.05, 1.03, 33.8], [-3.37, 3.46, 33.01], [-3.24, 8.09, 56.18], [-1.63, 0.98, 56.59], [-9.42, 3.96, 55.52], [-0.31, 2.26, 55.64], [-10.56, 6.86, 55.7], [-2.77, 5.27, 54.82], [-7.59, 0.1, 55.53], [-4.75, 2.93, 54.67], [-6.02, 7.43, 54.63], [-7.3, 5.72, 53.7], [-8.68, 1.27, 53.8], [-4.65, 8.35, 52.91], [-6.03, 3.91, 52.93], [-7.35, 2.16, 52.06], [-8.69, 6.59, 52.03], [-4.65, 4.81, 51.19], [-6.05, 0.4, 51.19], [-7.36, 7.47, 50.31], [-8.68, 3.05, 50.33], [-4.65, 1.29, 49.46], [-6.05, 5.7, 49.46], [-7.35, 3.94, 48.59], [-8.67, 8.35, 48.59], [-4.65, 6.58, 47.72], [-6.05, 2.17, 47.73], [-7.35, 0.41, 46.86], [-8.67, 4.82, 46.86], [-4.65, 3.05, 45.99], [-6.05, 7.47, 45.99], [-7.35, 5.7, 45.13], [-8.67, 1.29, 45.13], [-4.65, 8.35, 44.26], [-6.05, 3.94, 44.26], [-7.35, 2.17, 43.4], [-8.67, 6.58, 43.39], [-4.65, 4.82, 42.53], [-6.05, 0.41, 42.53], [-7.35, 7.47, 41.66], [-8.67, 3.05, 41.66], [-4.65, 1.29, 40.8], [-6.05, 5.7, 40.8], [-7.35, 3.94, 39.93], [-8.67, 8.35, 39.93], [-4.65, 6.58, 39.06], [-6.05, 2.17, 39.07], [-7.31, 0.37, 38.25], [-8.71, 4.83, 38.22], [-4.62, 3.03, 37.34], [-5.97, 7.46, 37.32], [-7.35, 5.69, 36.54], [-8.76, 1.26, 36.67], [-4.65, 8.33, 35.46], [-6.15, 3.82, 35.72], [-7.38, 1.94, 34.98], [-8.35, 6.88, 34.77], [-5.06, 4.88, 33.96], [-6.65, 8.66, 34.16], [-9.01, 2.57, 33.49], [-8.65, 8.09, 56.18], [-7.03, 0.98, 56.59], [-4.02, 3.96, 55.52], [-5.71, 2.26, 55.64], [-5.15, 6.86, 55.7], [-8.18, 5.27, 54.82]], "relaxed_positions_A": [[-4.5, 2.65, 7.41], [-6.3, 4.25, 7.72], [-4.5, 2.06, 9.75], [-6.3, 0.46, 10.05], [-4.5, 3.83, 12.77], [-6.3, 2.24, 13.07], [-4.5, 0.03, 15.14], [-6.3, 1.63, 15.43], [-4.5, 2.78, 18.03], [-6.3, 4.38, 18.33], [-4.5, 2.17, 20.4], [-6.3, 0.58, 20.69], [-4.5, 3.83, 23.29], [-6.3, 2.24, 23.59], [-4.5, 0.03, 25.66], [-6.3, 1.63, 25.95], [-4.4, 3.07, 28.13], [-6.26, 4.45, 28.84], [-4.39, 2.26, 31.52], [-6.31, 0.47, 31.66], [-4.5, 7.06, 7.41], [-6.3, 8.66, 7.72], [-4.5, 6.47, 9.75], [-6.3, 4.87, 10.05], [-4.5, 8.24, 12.77], [-6.3, 6.64, 13.07], [-4.5, 4.44, 15.14], [-6.3, 6.03, 15.43], [-4.5, 7.19, 18.03], [-6.3, 8.79, 18.33], [-4.5, 6.58, 20.4], [-6.3, 4.99, 20.69], [-4.5, 8.24, 23.29], [-6.3, 6.64, 23.59], [-4.5, 4.44, 25.66], [-6.3, 6.03, 25.95], [-4.52, 7.28, 28.6], [-6.3, -0.01, 28.7], [-4.51, 6.72, 31.15], [-6.24, 5.11, 31.56], [-0.9, 2.65, 7.41], [-2.7, 4.25, 7.72], [-0.9, 2.06, 9.75], [-2.7, 0.46, 10.05], [-0.9, 3.83, 12.77], [-2.7, 2.24, 13.07], [-0.9, 0.03, 15.14], [-2.7, 1.63, 15.43], [-0.9, 2.78, 18.03], [-2.7, 4.38, 18.33], [-0.9, 2.17, 20.4], [-2.7, 0.58, 20.69], [-0.9, 3.83, 23.29], [-2.7, 2.24, 23.59], [-0.9, 0.03, 25.66], [-2.7, 1.63, 25.95], [-0.92, 2.89, 28.67], [-2.71, 4.38, 28.94], [-0.91, 2.22, 30.99], [-2.63, 0.59, 31.32], [-0.9, 7.06, 7.41], [-2.7, 8.66, 7.72], [-0.9, 6.47, 9.75], [-2.7, 4.87, 10.05], [-0.9, 8.24, 12.77], [-2.7, 6.64, 13.07], [-0.9, 4.44, 15.14], [-2.7, 6.03, 15.43], [-0.9, 7.19, 18.03], [-2.7, 8.79, 18.33], [-0.9, 6.58, 20.4], [-2.7, 4.99, 20.69], [-0.9, 8.24, 23.29], [-2.7, 6.64, 23.59], [-0.9, 4.44, 25.66], [-2.7, 6.03, 25.95], [-0.92, 7.39, 28.51], [-2.76, 0.15, 28.93], [-0.9, 6.92, 31.13], [-2.69, 5.82, 32.35], [-8.11, 2.65, 7.41], [-9.9, 4.25, 7.72], [-8.1, 2.06, 9.75], [-9.9, 0.46, 10.05], [-8.1, 3.83, 12.77], [-9.91, 2.24, 13.07], [-8.1, 0.03, 15.14], [-9.91, 1.63, 15.43], [-8.1, 2.78, 18.03], [-9.91, 4.38, 18.33], [-8.1, 2.17, 20.4], [-9.91, 0.58, 20.69], [-8.1, 3.83, 23.29], [-9.91, 2.24, 23.59], [-8.1, 0.03, 25.66], [-9.91, 1.63, 25.95], [-8.02, 3.01, 28.59], [-9.89, 4.51, 29.23], [-8.14, 2.13, 31.47], [-10.1, 0.47, 31.38], [-8.11, 7.06, 7.41], [-9.9, 8.66, 7.72], [-8.1, 6.47, 9.75], [-9.9, 4.87, 10.05], [-8.1, 8.24, 12.77], [-9.91, 6.64, 13.07], [-8.1, 4.44, 15.14], [-9.91, 6.03, 15.43], [-8.1, 7.19, 18.03], [-9.91, 8.79, 18.33], [-8.1, 6.58, 20.4], [-9.91, 4.99, 20.69], [-8.1, 8.24, 23.29], [-9.91, 6.64, 23.59], [-8.1, 4.44, 25.66], [-9.91, 6.03, 25.95], [-8.07, 7.28, 28.54], [-9.89, 0.03, 28.68], [-8.06, 6.9, 31.1], [-9.91, 5.53, 31.35], [-2.17, 0.16, 55.5], [-10.13, 2.99, 54.65], [-0.6, 7.49, 54.6], [-1.88, 5.78, 53.68], [-3.26, 1.33, 53.78], [-10.03, 8.41, 52.89], [-0.61, 3.97, 52.9], [-1.93, 2.22, 52.04], [-3.26, 6.65, 52.01], [-10.03, 4.87, 51.17], [-0.62, 0.46, 51.16], [-1.93, 7.53, 50.29], [-3.25, 3.11, 50.3], [-10.04, 1.35, 49.43], [-0.63, 5.76, 49.43], [-1.93, 4.0, 48.57], [-3.25, 8.41, 48.57], [-10.04, 6.64, 47.7], [-0.63, 2.23, 47.7], [-1.93, 0.47, 46.84], [-3.25, 4.88, 46.84], [-10.04, 3.11, 45.97], [-0.63, 7.52, 45.97], [-1.93, 5.76, 45.1], [-3.25, 1.35, 45.1], [-10.04, 8.4, 44.24], [-0.63, 4.0, 44.24], [-1.93, 2.23, 43.37], [-3.25, 6.64, 43.37], [-10.04, 4.88, 42.5], [-0.63, 0.47, 42.51], [-1.93, 7.53, 41.64], [-3.25, 3.11, 41.64], [-10.04, 1.35, 40.77], [-0.63, 5.76, 40.77], [-1.93, 4.0, 39.91], [-3.25, 8.41, 39.91], [-10.04, 6.64, 39.04], [-0.63, 2.23, 39.04], [-1.96, 0.49, 38.12], [-3.25, 4.88, 38.15], [-10.09, 3.17, 37.29], [-0.63, 7.55, 37.28], [-1.95, 5.82, 36.39], [-3.24, 1.38, 36.29], [-10.06, 8.48, 35.56], [-0.56, 4.18, 35.46], [-1.86, 2.42, 34.56], [-3.38, 6.52, 34.65], [-9.6, 4.94, 33.8], [-0.05, 1.09, 33.77], [-3.38, 3.48, 33.02], [-3.22, 8.15, 56.16], [-1.61, 1.04, 56.57], [-9.4, 4.02, 55.49], [-0.29, 2.32, 55.61], [-10.54, 6.92, 55.68], [-2.75, 5.33, 54.79], [-7.57, 0.16, 55.5], [-4.73, 2.99, 54.65], [-6.0, 7.49, 54.6], [-7.28, 5.78, 53.68], [-8.66, 1.33, 53.78], [-4.63, 8.41, 52.89], [-6.01, 3.97, 52.9], [-7.33, 2.22, 52.04], [-8.67, 6.65, 52.01], [-4.63, 4.87, 51.17], [-6.03, 0.46, 51.16], [-7.33, 7.53, 50.29], [-8.66, 3.11, 50.3], [-4.63, 1.35, 49.43], [-6.03, 5.76, 49.43], [-7.33, 4.0, 48.57], [-8.65, 8.41, 48.57], [-4.63, 6.64, 47.7], [-6.03, 2.23, 47.7], [-7.33, 0.47, 46.84], [-8.65, 4.88, 46.84], [-4.63, 3.11, 45.97], [-6.03, 7.52, 45.97], [-7.33, 5.76, 45.1], [-8.65, 1.35, 45.1], [-4.63, 8.4, 44.24], [-6.03, 4.0, 44.24], [-7.33, 2.23, 43.37], [-8.65, 6.64, 43.37], [-4.63, 4.88, 42.5], [-6.03, 0.47, 42.51], [-7.33, 7.53, 41.64], [-8.65, 3.11, 41.64], [-4.63, 1.35, 40.77], [-6.03, 5.76, 40.77], [-7.33, 4.0, 39.91], [-8.65, 8.41, 39.91], [-4.63, 6.64, 39.04], [-6.03, 2.23, 39.04], [-7.29, 0.43, 38.22], [-8.69, 4.88, 38.2], [-4.6, 3.08, 37.32], [-5.94, 7.51, 37.28], [-7.34, 5.75, 36.51], [-8.74, 1.31, 36.65], [-4.65, 8.39, 35.42], [-6.13, 3.86, 35.7], [-7.34, 1.98, 34.96], [-8.35, 6.98, 34.76], [-5.04, 4.94, 33.94], [-6.63, 8.71, 34.08], [-8.99, 2.61, 33.49], [-8.62, 8.15, 56.16], [-7.01, 1.04, 56.57], [-4.0, 4.02, 55.49], [-5.69, 2.32, 55.61], [-5.13, 6.92, 55.68], [-8.15, 5.33, 54.79]], "largest_force_eV_per_A": 0.046}, "notes_on_the_results": {"warnings": ["Si₃Ge's bare levels, and so the dipole, are those of its partly filled plane, and may be far from a real surface's. So may the line-up, where the crystals hardly bond.", "The joined cell has rearranged, moving an atom of Ge in GeS by 1.4 Å, and another search could end elsewhere.", "Alone, the slab of Si₃Ge has rearranged, moving an atom of Si by 1.2 Å, much as in the joined cell. Its bare levels are that slab's, and the work is measured against it."]}, "run_times": ["structure search with the learned potential PET-MAD and D3 (236 atoms): 507 s on 16 vCPUs (Intel Xeon).", "r²SCAN+rVV10 potentials and edges of a bulk crystal in our DFT code, 2 runs (4 to 8 atoms): 4 to 6 s each on 16 vCPUs (AMD EPYC, Intel Xeon).", "HSE06 band edges of a bulk crystal in our DFT code, 2 runs (4 to 8 atoms): 6 to 7 s each on 16 vCPUs (AMD EPYC).", "r²SCAN+rVV10 relaxation of a slab in our DFT code, 3 runs (116 to 236 atoms): 219 to 900 s each on 16 vCPUs (Intel Xeon).", "r²SCAN+rVV10 single point of a slab in our DFT code (236 atoms): 278 s on 60 vCPUs (Intel Xeon).", "r²SCAN+rVV10 single point of a slab in our DFT code, 2 runs (116 to 120 atoms): 70 to 96 s each on 16 vCPUs (Intel Xeon)."]}